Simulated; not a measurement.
{"property": "local vibrational modes of a defect", "host": "monoclinic HfO₂", "formula": "HfO2", "defect": "P on a site of O", "symbol": "P_O", "charge": "-1", "space_group_of_the_host": "P2_1/c", "series": ["Local modes of an atom on a site of O in monoclinic HfO₂", "Local modes of P_O in monoclinic HfO₂, by charge", "Local modes of P_O(-1) across hosts"], "method": "Every value is calculated by DFT, and not measured, in the plane-wave PAW program VASP 6.6.1, and is in the meta-GGA r²SCAN unless it's under another method's name. The cell has 96 sites, on the lattice of r²SCAN in our DFT code, with one mean-value k-point, a cutoff of 500 eV and the PAW files Hf_sv_GW, O_GW_new and P_GW. Its charge has a uniform background, and its forces no correction for that. Each run began with a rough one in PBEsol, from neutral atoms, whose mismatch in charge can set off a BRMIX warning there. The form and spin that it starts from were the lowest at this charge in HSE06, in a search of many sites, shapes and spins in our DFT code, in which this charge is stable for some Fermi levels. That leaves out states whose carrier spreads into the host's bands. Such a search misses a lower form in about 4% of cases. r²SCAN relaxed that start, and moved the light atom (P#1) by ±0.02 Å along three axes. The other force constants began as the perfect supercell's in r²SCAN, with guessed springs for new bonds. Those that a local mode needs were then calculated, by further moves along it, until at least 95% of it lay along calculated moves. That analysis is by our own code. To compare methods, the screened hybrid HSE06 and the GGAs PBEsol and RPBE were each set to relax the defect in that cell, and to move one light atom there along its stiffest axis. All keep that one lattice. Each method's own would change its values. There is no dispersion term, spin–orbit coupling, temperature or zero-point expansion of the lattice.", "lab_check": "For modes of heavier atoms, r²SCAN passed a check against 45 measured lines in semiconductors, with none in an oxide. It found no mode for one. Its harmonic values of the rest were 2.0% off on average and 9% at worst, and its changes between defects in one host were 8% off, with the right sign in 269 of the 270 that were over 3%. HSE06 was about 2% off, and PBEsol and RPBE 3 to 4% too low. Over both H and heavier atoms, 45 isotope shifts were 4.6% off. Most of the measured lines were read in abstracts, reviews and tables, and no mode in a gap of the host's bands was among them.", "known_error": "In 95 defects in oxides, nitrides and other crystals with wide gaps, a cell of about twice this size changed local modes by 0.5% on average and 2.6% at most, but for one that relaxed otherwise. A 2×2×2 k-mesh changed those of about 120 defects by 0.2% on average and 3% at most. Harder PAW files at 950 eV changed 115 defects' modes by 0.5% on average and 7% at most. Moving every atom changed three defects' by at most 0.2%. A mode near a band's edge can count as local in one cell and not in another, and one can be missed if it's weakly localised, above all in a gap, or if it lies mostly on a displaced neighbour. Under 1,000 cm⁻¹ HSE06's values, which come from its forces, are now and then rough. ", "definitions": "A local mode here lies outside the perfect crystal's phonon bands (over 1% above their top, or in a gap and 2.5% clear of them), and has at least 30% of its kinetic energy on the light atoms and their neighbours. The defect's other atoms may have modes of their own, which are given apart, and only where they were calculated and lie over 2% above the bands. The point group is that of the atoms within about 3 Å of the defect, to 0.05 Å. Modes that it makes degenerate are given as one, at their mean, since the cell's shape and its k-points can split them, and can lower the point group too. Wavenumbers are harmonic unless they're called anharmonic, and are for each element's commonest isotope. Whether a mode shows in infrared absorption or Raman scattering isn't calculated. A light atom's force constants and own wavenumbers are with every other atom held, along its three principal axes, and aren't lines of a spectrum. Its quartiles are those of the wavenumbers among which its kinetic energy along that axis is shared once all atoms move. Inside the host's bands these are rough, since they rest mostly on the perfect crystal's force constants, and are no sharp lines. A small v is a vacancy.", "notes": ["In its shape's description a list of an atom's neighbours stops at twelve, so more can lie within its range of lengths."], "structure_in_r²SCAN": {"shape": "One P lies 0.84 Å from a 3-fold site of O, with 5 Hf at 2.38 to 3.05 Å and 7 O at 2.71 to 2.95 Å.", "point_group": "C1", "atoms_Å": {"P#1": "0.000 0.000 0.000", "Hf#2": "2.244 0.702 -0.342", "Hf#3": "-1.003 -2.149 0.154", "Hf#4": "-0.396 0.237 -2.526", "O#5": "1.117 2.458 0.233", "O#6": "-2.030 -0.982 -1.589", "O#7": "-0.301 -1.617 2.261", "O#8": "-1.541 1.871 -1.424", "Hf#9": "-1.224 0.165 2.600", "O#10": "-1.956 1.713 1.270", "O#11": "-2.558 -0.898 1.102", "O#12": "1.392 1.226 -2.297"}, "largest_force_left_eV/Å": 0.009}, "electrons_in_r²SCAN": {"net_spin_μB": 0, "least_gap_within_one_spin_at_the_k_point_eV": 2.58, "energies_of_other_net_spins_above_it_unrelaxed_eV": {"2 μB": 2.65}}, "top_of_the_host's_phonon_bands_in_r²SCAN": "820 cm⁻¹, from the force constants of a perfect cell of 144 sites. Those lack the long-range field of the longest longitudinal optical waves, which may lie higher, or in a gap. Without that field a gap among the optical bands can also close, and a mode in it then isn't listed.", "local_modes": "In r²SCAN none was found about P#1, whose motion is shared among the host's own modes, or only weakly localised.", "light_atoms_in_r²SCAN": [{"atom": "P#1", "neighbours_Å": {"Hf#2": 2.376, "Hf#3": 2.377, "Hf#4": 2.568, "O#5": 2.71, "O#6": 2.759, "O#7": 2.796, "O#8": 2.811, "Hf#9": 2.878, "O#10": 2.894, "O#11": 2.927, "O#12": 2.953}, "principal_axes": [{"axis": "-0.73 -0.66 0.15", "force_constant_eV/Å²": 31.9, "own_wavenumber_cm⁻¹": 529, "quartiles_cm⁻¹": [470, 530, 590]}, {"axis": "-0.52 0.40 -0.75", "force_constant_eV/Å²": 12.1, "own_wavenumber_cm⁻¹": 325, "quartiles_cm⁻¹": [250, 280, 380]}, {"axis": "-0.44 0.63 0.64", "force_constant_eV/Å²": 9.25, "own_wavenumber_cm⁻¹": 285, "quartiles_cm⁻¹": [190, 270, 300]}]}], "own_wavenumber_of_P#1_along_its_stiffest_axis": {"by_method_cm⁻¹": {"r²SCAN": 529, "HSE06": 525, "PBEsol": 505, "RPBE": 510}, "methods'_range_as_%_of_their_mean": 4.6}, "bonds_by_method_Å": {"mean from P#1 to Hf#2 and Hf#3": {"r²SCAN": 2.376, "HSE06": 2.38, "PBEsol": 2.387, "RPBE": 2.387}}, "host_crystal": {"primitive_cell_Å": ["5.1136 0.0000 -0.0068", "0.0000 5.1816 0.0000", "-0.8647 0.0000 5.2237"], "supercell_matrices": {"96 sites": [[0, 0, -2], [2, 0, 1], [-1, -2, 0]]}}, "run_times": ["r²SCAN relaxation, force constants and local modes, in VASP, in the small cell (96 atoms): 1,340 s on 16 vCPUs (AMD EPYC).", "HSE06 relaxation and displacements, in VASP, in the small cell (96 atoms): 3,914 s on 32 vCPUs (Intel Xeon).", "PBEsol relaxation and displacements, in VASP, in the small cell (96 atoms): 435 s on 16 vCPUs (AMD EPYC).", "RPBE relaxation and displacements, in VASP, in the small cell (96 atoms): 1,408 s on 16 vCPUs (AMD EPYC).", "r²SCAN single point at another spin, in VASP, in the small cell (96 atoms): 234 s on 32 vCPUs (Intel Xeon)."]}